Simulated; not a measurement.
{"material": "amorphous Si₇₃Y₂₇ oxynitride with 25% N", "family": "silicate, aluminate and oxynitride glasses", "design": {"Al": 0, "Mg": 0, "Sr": 0, "La": 0, "Y": 27, "Sc": 0, "Ta": 0, "Ti": 0, "nitrogen": 25}, "nominal_atomic_percent": {"Si": 27.47, "Y": 10.16, "O": 46.78, "N": 15.59}, "method": "One small cell of this glass, which a learned potential quenched from the melt. r²SCAN in the DFT code relaxed the atoms without spin, in a cell whose volume the potential had set, and HSE06 was run on the result. A gap lies between a cell's highest filled and lowest empty levels at Γ, so tail and defect states count. The formation energy is from the elements' crystals and O₂ and N₂ molecules, with no correction. The quench is many orders of magnitude faster than any real melt's, and the glass has no hydrogen or pores, so a deposited film may be denser or lighter. This composition may crystallise, unmix or lose nitrogen when it is really melted.", "check_against_measurements": "None of these values has been checked against measurements.", "atoms_in_the_cell": {"N": 12, "O": 36, "Si": 21, "Y": 8}, "shows_crystalline_order": false, "formation_energy_ev_per_atom": -2.613, "r2scan_gap_ev": 3.529, "hse06_gap_ev": 4.447, "relaxation": {"converged": true, "steps": 8, "energy_change_ev": -0.142, "largest_force_left_ev_per_angstrom": 0.037}, "structure_from_the_learned_potential": {"cubic_cell_side_angstrom": 10.051, "positions_angstrom": {"N": [[3.843, 7.172, 7.353], [2.891, 2.356, 5.413], [0.051, 4.302, 2.738], [3.068, 9.948, 0.543], [7.863, 5.083, 7.824], [9.408, 9.7, 0.915], [4.507, 7.202, 1.345], [4.549, 9.96, 4.572], [5.37, 2.894, 4.214], [7.024, 5.043, 5.256], [5.469, 5.438, 3.137], [7.171, 1.226, 0.994]], "O": [[7.495, 3.764, 2.624], [6.322, 7.651, 4.672], [7.26, 0.135, 4.339], [6.022, 2.862, 6.825], [3.526, 4.453, 8.146], [3.658, 7.372, 3.918], [5.01, 1.441, 9.386], [9.568, 5.709, 5.647], [9.042, 3.268, 6.166], [1.418, 8.448, 8.128], [8.092, 6.344, 3.047], [0.756, 6.566, 1.539], [1.853, 2.218, 8.688], [6.718, 3.482, 9.519], [7.086, 8.396, 0.879], [5.285, 8.753, 9.287], [3.519, 9.957, 7.914], [8.697, 0.413, 6.482], [1.599, 4.099, 0.562], [3.561, 1.548, 2.792], [0.504, 4.617, 8.318], [9.52, 1.505, 4.07], [2.388, 8.829, 5.735], [5.21, 3.169, 1.462], [8.358, 5.205, 0.64], [4.706, 5.092, 6.032], [8.326, 7.823, 7.443], [1.243, 1.353, 1.58], [2.167, 9.398, 3.121], [1.998, 5.462, 6.163], [7.775, 0.065, 8.764], [6.351, 9.231, 6.609], [2.784, 5.261, 2.612], [6.296, 6.324, 9.467], [9.609, 2.486, 9.614], [9.502, 8.883, 4.481]], "Si": [[4.233, 9.982, 9.441], [7.846, 9.332, 7.336], [1.336, 5.087, 1.834], [2.837, 8.525, 7.283], [7.359, 5.037, 9.412], [6.066, 9.303, 4.943], [3.388, 5.558, 6.983], [3.196, 8.866, 4.324], [4.046, 6.358, 2.658], [6.726, 6.19, 3.995], [5.813, 3.783, 2.826], [5.704, 7.616, 0.374], [4.033, 1.726, 4.348], [8.607, 4.956, 2.259], [8.857, 0.252, 4.793], [6.022, 2.255, 0.401], [8.402, 4.783, 6.234], [7.808, 9.818, 0.432], [5.744, 3.871, 5.584], [2.577, 0.56, 2.004], [0.918, 3.432, 9.296]], "Y": [[0.972, 3.758, 5.039], [8.046, 2.406, 7.894], [3.691, 2.419, 7.508], [6.108, 6.806, 7.148], [9.244, 1.965, 1.932], [0.284, 6.566, 7.479], [1.04, 0.28, 9.56], [9.92, 8.21, 2.498]]}}, "structure_relaxed_by_dft": {"cubic_cell_side_angstrom": 10.051, "positions_angstrom": {"N": [[3.809, 7.168, 7.326], [2.918, 2.375, 5.428], [0.072, 4.296, 2.707], [3.057, 9.977, 0.519], [7.807, 5.036, 7.835], [9.403, 9.693, 0.95], [4.441, 7.244, 1.35], [4.579, 9.968, 4.555], [5.377, 2.91, 4.217], [7.012, 5.045, 5.271], [5.482, 5.452, 3.127], [7.146, 1.192, 1.023]], "O": [[7.511, 3.757, 2.607], [6.348, 7.663, 4.657], [7.303, 0.163, 4.343], [5.968, 2.86, 6.827], [3.449, 4.451, 8.112], [3.634, 7.346, 3.939], [5.014, 1.429, 9.392], [9.55, 5.688, 5.669], [9.0, 3.246, 6.194], [1.402, 8.479, 8.086], [8.122, 6.331, 3.065], [0.795, 6.558, 1.47], [1.765, 2.217, 8.632], [6.702, 3.471, 9.56], [7.069, 8.368, 0.88], [5.283, 8.736, 9.282], [3.526, 9.954, 7.913], [8.743, 0.388, 6.5], [1.615, 4.08, 0.537], [3.571, 1.574, 2.794], [0.487, 4.647, 8.318], [9.584, 1.52, 4.112], [2.401, 8.871, 5.715], [5.197, 3.161, 1.484], [8.326, 5.234, 0.647], [4.692, 5.114, 6.029], [8.327, 7.806, 7.483], [1.245, 1.343, 1.597], [2.228, 9.405, 3.102], [1.978, 5.458, 6.116], [7.793, 0.052, 8.778], [6.389, 9.226, 6.599], [2.786, 5.248, 2.605], [6.24, 6.307, 9.465], [9.57, 2.532, 9.633], [9.539, 8.883, 4.466]], "Si": [[4.236, 9.966, 9.43], [7.877, 9.318, 7.35], [1.355, 5.078, 1.791], [2.827, 8.542, 7.266], [7.317, 5.035, 9.432], [6.103, 9.32, 4.93], [3.358, 5.553, 6.949], [3.237, 8.864, 4.321], [4.039, 6.356, 2.656], [6.747, 6.197, 3.993], [5.833, 3.789, 2.829], [5.674, 7.607, 0.395], [4.046, 1.748, 4.346], [8.624, 4.96, 2.254], [8.904, 0.251, 4.802], [6.01, 2.237, 0.433], [8.388, 4.764, 6.255], [7.804, 9.787, 0.461], [5.714, 3.887, 5.594], [2.6, 0.586, 1.99], [0.888, 3.45, 9.281]], "Y": [[0.985, 3.711, 5.035], [7.997, 2.409, 7.928], [3.677, 2.418, 7.546], [6.09, 6.803, 7.155], [9.234, 1.947, 1.948], [0.305, 6.56, 7.462], [1.032, 0.293, 9.549], [0.051, 8.254, 2.501]]}}, "run_times": ["a learned potential's quench at 7 K/ps in LAMMPS, 4 melts to a run, 4 runs (399 to 401 atoms): 4,854 to 5,860 s each on 4 vCPUs (AMD EPYC).", "a learned potential's quench of 6 small cells in LAMMPS (77 atoms): 257 s on 4 vCPUs (AMD EPYC).", "r²SCAN relaxation, 6 runs (77 to 80 atoms): 27 to 76 s each on 16 vCPUs (AMD EPYC).", "r²SCAN single point, 6 runs (77 to 80 atoms): 6 to 10 s each on 16 vCPUs (AMD EPYC).", "HSE06 single point, 6 runs (77 to 80 atoms): 12 to 27 s each on 16 vCPUs (AMD EPYC, Intel Xeon)."]}